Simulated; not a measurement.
{"series": "Pairs of Ga on a site of Mg with a defect on a site of Mg in rock-salt MgO, at the charge +1", "what_changes": "the partner", "about": "These values are gathered from the members' own records, and the series may have further members that aren't given here. A pair of members is compared in the methods that have both. The methods disagree on it if two put it in opposite orders, each by more than any stated margin, and it's otherwise too close to tell if one is within that margin. Signs are counted likewise. A percentage is null where the mean size is within the margin. Agreement between methods doesn't show that they're right.", "quantities": [{"quantity": "the relaxation volume with the Fermi level tied to the conduction band's edge, in Å³", "methods_and_checks": ["Plane-wave PAW DFT, from supercells' stresses, with each method on its own lattice. Against measurements, and as a share of their mean size, HSE06 missed the volumes of 12 dopants in Si, Ge, GaAs and diamond by 20% on average, the pressure shifts of 16 levels in Si, Ge, GaAs and InP by 19%, and the traceless dipoles of 6 defects in Si and diamond by 26%, with every clear sign right. Most of those levels' shifts are largely the band's own. No other host was checked, and so no oxide or nitride."], "members": [{"member": "Li on a site of Mg", "HSE06": 9.7, "DD-r²SCAN": 10.0, "HSEsol": 9.2}, {"member": "Ti on a site of Mg", "HSE06": 13.6, "DD-r²SCAN": 13.8, "r²SCAN": 13.3}, {"member": "a vacancy of Mg", "HSE06": 11.2, "DD-r²SCAN": 11.5, "HSEsol": 10.6}], "agreement": {"margin": 0.7, "all methods": {"on_each_member's_sign": {"agree": 3, "disagree": 0}, "on_each_pair's_order": {"agree": 3, "disagree": 0}}, "DD-r²SCAN against HSE06": {"on_each_member's_sign": {"agree": 3, "disagree": 0}, "on_each_pair's_order": {"agree": 3, "disagree": 0}, "mean_difference": 0.267, "mean_absolute_difference_as_percent_of_the_mean_size": 2.3, "mean_absolute_difference_in_changes_between_members_as_percent_of_their_mean_size": 2.6}, "HSEsol against HSE06": {"on_each_member's_sign": {"agree": 2, "disagree": 0}, "on_each_pair's_order": {"agree": 1, "disagree": 0}, "mean_difference": -0.55, "mean_absolute_difference_as_percent_of_the_mean_size": 5.3, "mean_absolute_difference_in_changes_between_members_as_percent_of_their_mean_size": 6.7}}}]}